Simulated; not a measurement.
{"property": "nucleation of a metal on a surface: a small cluster, flat against heaped", "metal": "Cu", "atoms": 4, "substrate": "monolayer 1T-PtSe₂", "series": ["Cu clusters on monolayer 1T-PtSe₂, by the number of atoms", "Clusters of 4 atoms on monolayer 1T-PtSe₂, by the metal", "Clusters of 4 Cu atoms, by the substrate"], "slab": "It's one free-standing layer. Its cell has 48 atoms.", "method": "Plane-wave PAW DFT, with a dipole correction, a 2×2 k-mesh and 0.03 eV of Gaussian smearing, from which the energies are extrapolated to none. r²SCAN+rVV10 (cutoff 570 eV) chose the structures. PBEsol (420 eV) and rev-vdW-DF2 (420 eV) relaxed those again wherever they give a value, with no wider search. Each of these has its own lattice constant. HSE06+D3(BJ) (420 eV) gives single points on r²SCAN+rVV10's structures. In the DFT code each final energy had a search for lower electronic states with collinear spins, which doesn't try every magnetic order. There is no spin–orbit, zero-point or thermal term, and no vibrations were calculated. The free atom is in each method's lowest state, which needn't be the real atom's.", "search": "The learned potentials PET-MAD-S v1.6.0 and PET-OMat-S v1.0.0 (with D3) and a third one relaxed 450 random, grown and altered starts, and any that split or came within 4.3 Å of its periodic image was dropped. r²SCAN+rVV10 at 450 eV on a 1×1 k-mesh shifted off Γ began to relax 18 of their low structures, and went on with 9, of which 4 had the full settings. A potential also chose some of the relaxations' steps, but every structure here ends on DFT's own forces (at most 0.06 eV/Å, or 0.08 in the other relaxed methods).", "definitions": "A cluster is heaped if an atom sits on top of others, or stands over 1.2 Å above one and clearly further from the slab, so an upright one counts. Any other is called flat, and can be tilted, puckered or even three-dimensional. Either may be a saddle. One under which a bond of the slab has parted counts apart, as reacted. Reactions, alloying and defects weren't searched for. But for their difference, the energies are of the lower of flat and heaped, and a positive binding is a gain.", "known_errors": "This method missed our own marks against measurements. In r²SCAN+rVV10, dimers' binding on metals had a median error of 47% (0.09 eV; always guessing the measured median gives 34%), too strong in 6 of 14, with the right sign in 10 of 11 changes over 0.1 eV. Lone atoms' binding, nearly all on metals, had a median error of 26% (0.53 eV; always guessing the measured median gives 15%), too strong in 21 of 26, with the right sign in 48 of 62 changes over 0.1 eV. Whether the flat cluster of six is the lower gave the observed wetting in 50 of 59 pairs, and wrongly said 'wets' in 9 and 'does not wet' in 0, while guessing that metals alone are wetted gets 50. No nitride, silica or passivated face was among these. A search of twice the effort from another seed, on 25 random pairs of this sort, ended over 0.1 eV lower for 8 of 129 structures and as much higher for 1 (by at most 1.2 eV, or 11% of that one's binding against free atoms). It found 6 forms that the first hadn't, and missed 3. With a denser mesh (and a metal one layer thicker) or a wider sheet, the binding per atom of 12 clusters of four against free atoms moved by at most 0.09 eV (2%). Heaped less flat moved by at most 0.11 eV (10% of its mean size), but for one case whose new search missed the lowest heap, by 2.0 eV.", "doubts": ["Some of these results are doubtful; see the notes after them."], "energies_eV": {"heaped less flat, for the whole cluster (positive if flat is lower)": {"r²SCAN+rVV10": 0.15, "PBEsol": 0.09, "rev-vdW-DF2": 0.17, "HSE06+D3(BJ)": 0.11}, "binding per atom, against lone adatoms": {"r²SCAN+rVV10": 0.43, "PBEsol": 0.41, "rev-vdW-DF2": 0.43, "HSE06+D3(BJ)": 0.43}, "binding of the last atom, against a lone adatom": {"r²SCAN+rVV10": 0.87, "PBEsol": 0.82, "rev-vdW-DF2": 0.81}, "energy per atom over the bulk metal": {"r²SCAN+rVV10": 1.58, "PBEsol": 1.51, "rev-vdW-DF2": 1.35}, "binding per atom, against free atoms": {"r²SCAN+rVV10": 2.56, "PBEsol": 2.57, "rev-vdW-DF2": 2.25, "HSE06+D3(BJ)": 2.18}, "binding against two clusters, of 2 and 2 atoms": {"r²SCAN+rVV10": 1.26, "PBEsol": 1.08, "rev-vdW-DF2": 1.25, "HSE06+D3(BJ)": 1.12}}, "agreement_on_the_sign": {"heaped less flat, for the whole cluster (positive if flat is lower)": "all 4 methods agree", "binding per atom, against lone adatoms": "all 4 methods agree"}, "structures_in_r²SCAN+rVV10": {"surface_cell_ang": [[14.74, 0.0], [7.37, 12.76]], "flat": {"shape": "planar", "raised_atoms": 0, "distances_between_neighbours_ang": [2.28, 2.36, 2.36, 2.36, 2.37], "each_atom's_nearest_in_the_slab_ang": ["Se 2.30", "Se 2.32", "Se 2.30", "Se 2.32"], "heights_over_the_clean_slab's_highest_atom_but_H_ang": [2.21, 2.1, 2.21, 2.04], "largest_move_of_a_slab_atom_but_H_ang": 0.08, "bader_charge_e": 0.48, "atoms'_Hirshfeld_moments_muB": [0.0, 0.0, 0.0, 0.0], "moment_of_the_cell_muB": 0.0, "highest_filled_and_lowest_empty_level_on_the_mesh_from_the_vacuum_eV": [-4.64, -4.37], "binding_within_the_cluster_lifted_off_and_frozen_eV": 6.75, "binding_of_that_frozen_cluster_to_the_slab_eV": 3.48, "distance_to_its_periodic_image_ang": 11.3, "atoms_from_its_middle_ang": ["Cu -0.57 -0.99 0.07", "Cu -1.79 1.03 -0.04", "Cu 0.57 0.99 0.07", "Cu 1.79 -1.03 -0.10"], "nearest_slab_atoms_ang": ["Se -0.93 -1.66 -2.10", "Se 0.98 1.64 -2.10", "Se -2.75 1.59 -2.08", "Se 2.81 -1.62 -2.11"]}, "heaped": {"shape": "three-dimensional", "raised_atoms": 1, "distances_between_neighbours_ang": [2.28, 2.41, 2.41, 2.43, 2.44], "each_atom's_nearest_in_the_slab_ang": ["Se 2.44, Se 2.61", "Se 2.44, Se 2.45, Pt 2.74", "Se 2.44, Se 2.60", "Se 3.32"], "heights_over_the_clean_slab's_highest_atom_but_H_ang": [1.61, 1.44, 1.61, 3.16], "largest_move_of_a_slab_atom_but_H_ang": 0.16, "bader_charge_e": 0.75, "atoms'_Hirshfeld_moments_muB": [0.0, 0.0, 0.0, 0.0], "moment_of_the_cell_muB": 0.0, "highest_filled_and_lowest_empty_level_on_the_mesh_from_the_vacuum_eV": [-4.41, -4.27], "binding_within_the_cluster_lifted_off_and_frozen_eV": 6.22, "binding_of_that_frozen_cluster_to_the_slab_eV": 3.86, "distance_to_its_periodic_image_ang": 11.1, "atoms_from_its_middle_ang": ["Cu -0.56 1.80 -0.35", "Cu -1.01 -0.59 -0.52", "Cu 1.29 -1.37 -0.34", "Cu 0.28 0.17 1.21"], "nearest_slab_atoms_ang": ["Se 2.86 -2.44 -1.86", "Se -0.83 -2.62 -1.86", "Se -0.68 3.70 -1.87", "Se -2.68 0.59 -1.86", "Se 1.13 0.65 -1.97", "Pt -0.78 -0.45 -3.25"]}}, "states_in_HSE06+D3(BJ)": {"flat": {"moment_of_the_cell_muB": 0.0, "highest_filled_and_lowest_empty_level_on_the_mesh_from_the_vacuum_eV": [-4.52, -4.12]}, "heaped": {"moment_of_the_cell_muB": 0.0, "highest_filled_and_lowest_empty_level_on_the_mesh_from_the_vacuum_eV": [-4.3, -4.02]}, "clean slab": {"band_edges_from_the_vacuum_on_a_3x3_mesh_through_Gamma_eV": [-6.08, -4.12]}, "D3's_part_of_heaped_less_flat_which_can_jump_with_coordination_eV": -0.06}, "lone_adatom": {"binding_against_the_free_atom_eV": {"r²SCAN+rVV10": 2.13, "PBEsol": 2.16, "rev-vdW-DF2": 1.82, "HSE06+D3(BJ)": 1.76}, "in_r²SCAN+rVV10": {"each_atom's_nearest_in_the_slab_ang": ["Se 2.39, Se 2.40, Se 2.40"], "heights_over_the_clean_slab's_highest_atom_but_H_ang": [1.22], "largest_move_of_a_slab_atom_but_H_ang": 0.08, "bader_charge_e": 0.4, "atoms'_Hirshfeld_moments_muB": [0.0], "moment_of_the_cell_muB": 0.5, "work_function_eV": 4.54}}, "free_atom's_unpaired_electrons": {"r²SCAN+rVV10": 1.0, "PBEsol": 1.0, "rev-vdW-DF2": 1.0, "HSE06+D3(BJ)": 1.0}, "bulk_metal_cohesive_energy_eV": {"r²SCAN+rVV10": 4.14, "PBEsol": 4.08, "rev-vdW-DF2": 3.6}, "clean_slab_in_r²SCAN+rVV10": {"band_edges_from_the_vacuum_on_a_3x3_mesh_through_Gamma_eV": [-5.95, -4.36]}, "other_runs": "Those of the lone adatom, the clean slab and the other references are in this pair's record of two atoms, and each smaller cluster's in its own.", "notes_on_the_results": {"doubts": ["With 3 Cu a reacted structure lies lower in r²SCAN+rVV10, so the intact ones that the energies use are only metastable."]}, "run_times": ["relaxations with a learned potential, and not DFT, 5 runs (52 atoms): 1 to 16 s each on one shared H100.", "search for a cluster's structures on the learned potential PET-MAD-S v1.6.0 (52 atoms): 271 s on 8 vCPUs (AMD EPYC).", "search for a cluster's structures on the learned potential PET-OMat-S v1.0.0 (52 atoms): 196 s on 8 vCPUs (AMD EPYC).", "r²SCAN+rVV10 points of a first look at a cluster, in the DFT code, 10 runs (52 atoms): 146 to 424 s each on 8 vCPUs (AMD EPYC, Intel Xeon).", "r²SCAN+rVV10 points of a first look at a cluster (first steps chosen on PET-MAD-S v1.6.0, corrected to them), in the DFT code, 5 runs (52 atoms): 179 to 707 s each on 8 vCPUs (AMD EPYC, Intel Xeon).", "r²SCAN+rVV10 points of a first look at a cluster (first steps chosen on PET-OMat-S v1.0.0, corrected to them), in the DFT code, 3 runs (52 atoms): 153 to 273 s each on 8 vCPUs (AMD EPYC, Intel Xeon).", "r²SCAN+rVV10 points that relax a cluster (first steps chosen on PET-MAD-S v1.6.0, corrected to them), in the DFT code, 3 runs (52 atoms): 59 to 254 s each on 8 vCPUs (AMD EPYC, AMD EPYC 9755, Intel Xeon).", "r²SCAN+rVV10 points that relax a cluster, in the DFT code, 5 runs (52 atoms): 127 to 292 s each on 8 vCPUs (AMD EPYC 9755, Intel Xeon).", "r²SCAN+rVV10 points that relax a cluster (first steps chosen on PET-OMat-S v1.0.0, corrected to them), in the DFT code (52 atoms): 95 s on 8 vCPUs (Intel Xeon).", "r²SCAN+rVV10 points that relax a cluster, with the search for lower states (first steps chosen on PET-MAD-S v1.6.0, corrected to them), in the DFT code, 2 runs (52 atoms): 1,506 to 2,279 s each on 16 vCPUs (AMD EPYC 9755, Intel Xeon).", "r²SCAN+rVV10 points that relax a cluster, with the search for lower states (first steps chosen on PET-OMat-S v1.0.0, corrected to them), in the DFT code (52 atoms): 644 s on 16 vCPUs (AMD EPYC).", "r²SCAN+rVV10 points that relax a cluster, with the search for lower states, in the DFT code (52 atoms): 868 s on 16 vCPUs (Intel Xeon).", "PBEsol points that relax a cluster, with the search for lower states (first steps chosen on PET-MAD-S v1.6.0, corrected to them), in the DFT code (52 atoms): 200 s on 16 vCPUs (AMD EPYC).", "rev-vdW-DF2 points that relax a cluster, with the search for lower states (first steps chosen on PET-MAD-S v1.6.0, corrected to them), in the DFT code (52 atoms): 173 s on 16 vCPUs (AMD EPYC).", "HSE06+D3(BJ) single point of a cluster on its slab, with the search for lower states, in the DFT code, 2 runs (52 atoms): 2,074 to 5,828 s each on 32 vCPUs (AMD EPYC 9755, Intel Xeon).", "r²SCAN+rVV10 single points of a cluster lifted off its slab, with the search for lower states, in the DFT code, 2 runs (4 atoms): 181 to 270 s each on 8 vCPUs (AMD EPYC 9755, Intel Xeon).", "PBEsol points that relax a cluster, with the search for lower states, in the DFT code (52 atoms): 163 s on 16 vCPUs (AMD EPYC).", "rev-vdW-DF2 points that relax a cluster, with the search for lower states, in the DFT code (52 atoms): 430 s on 16 vCPUs (AMD EPYC 9755)."]}